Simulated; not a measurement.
{"what": "One Xe atom of 50 eV hits Si(100)-(2×1), with one Cl on each dimer atom, along the normal, as an ion from a plasma would", "aimed_at": "point 1 of an evenly scattered sequence", "series": "Other records change one of the energy, the projectile, the angle, the aim and the surface.", "method": "Born–Oppenheimer dynamics on r²SCAN forces from plane-wave PAW DFT in VASP, at a cutoff of 400 eV, with the PAW files Si_GW, H_GW, Cl_h and Xe_GW, the Γ point, Gaussian smearing of 0.08 eV and no dipole correction. Our script moved the atoms by velocity Verlet, with a varying time step. The slab was relaxed in r²SCAN, to forces of 0.03 eV/Å, and starts at rest, with no thermal or zero-point motion. The Xe arrives as a neutral atom with 50 eV far from the surface, and stands for an ion that has been neutralised on its way in. The atoms at the slab's back are on weak springs, with friction and a mass of at least 16 daltons, so that they take up the shock as a deep solid would. Atoms over 6.1 Å to the side of the first contact have a weaker friction, which takes up what would have spread sideways, unless the projectile has touched them or they're off their sites. Spin-polarised states are tried as atoms come loose. They're also tried every 70 steps while a bond is broken. From 197 fs on, up to 32 more trials come every four steps while a recoil of B, C, N, O, S, Se, Mo or W that has been torn from its bonds has no moment, or has come back with a high spin (when a lower one is tried), and up to 20 of them every ten steps while a bond is broken and there's no spin. A torn recoil counts as loose. If a trial's state is lower, and the atom or group that gains the moment is loose, that gets the difference back as motion, having been pulled back by too high a state. Otherwise the difference is lost. Whatever comes clear of the slab is taken out of the cell, and its energy is corrected for the rest of its way by calculating it and the slab apart. The run ends 60 fs after the last atom had 1 eV or was on its way out, or at a limit of time or steps. It goes on for up to 510 fs after the hardest collision while a halogen, or a projectile heavier than He, is driven in and most of the energy is potential, since it may then rebound. If a bond has changed, an atom other than H is over 2 Å from its place, or the slab has gained or lost an atom, it's then relaxed with its back held, which is a sudden quench. Any fall to another spin state that VASP made by itself, between trials, counts in the total's error.", "surface": "The slab was cut from the bulk crystal, with 7 atomic layers and an H-capped back. The lowest 2 layers and their H are held. For this impact it was repeated sideways, to 2 times the area and thickened by 2.7 Å of its crystal. The cell is Si₁₄₄Cl₁₆H₃₂, over 236 Å², and 13.6 Å thick. Here only 64 atoms count as its back, and the rest are free.", "known_errors": "This is one trajectory, and no yield or mean. The first collision changes smoothly with the aim and the energy, but what leaves and what damage stays can change wholly with a shift of a few tenths of an Å, as a real surface's vibrations would bring. The surface is undamaged, where one under a plasma is soon disordered. The electrons stay in their ground state, so an ion's neutralisation energy and any heating of the electrons are left out. Along the part of its path that lies no more than 1 Å outside the slab, Lindhard and Scharff's formula puts the projectile's loss to them at 3.2 eV (6% of its energy), which is only a rough guide for so slow an atom. The usual cells' sizes and frictions were tested with the learned potential NEP89 and a ZBL repulsion, on 780 impacts of Ar at 25 to 75 eV on 13 surfaces, against cells of about 800 to 1,500 atoms, which for the amorphous ones were wider but no deeper. The projectile's fate was the same in 97%, and the energy that it kept differed by a mean 0.4% of the impact's. Where either cell lost an atom off its top, both lost as many in about 70%. The counts of broken bonds differed by 28% of their mean. This sort of impact hasn't been checked against measurements.", "depths": "Depths count down from the host's top, which is the highest atom of its own elements in the slab at rest, outside any loose molecule, and are negative above that. Bonds are judged by distance.", "first_atoms_near_the_line_of_flight_in_r²SCAN": [{"atom": "Si", "depth_Å": 1.21, "off_the_line_by_Å": 1.91, "bonded_to": "4 Si", "its_shortest_bond_Å": 2.35}, {"atom": "Si", "depth_Å": 2.45, "off_the_line_by_Å": 0.14, "bonded_to": "4 Si", "its_shortest_bond_Å": 2.37}, {"atom": "Si", "depth_Å": 3.84, "off_the_line_by_Å": 1.84, "bonded_to": "4 Si", "its_shortest_bond_Å": 2.37}, {"atom": "Si", "depth_Å": 6.65, "off_the_line_by_Å": 1.81, "bonded_to": "4 Si", "its_shortest_bond_Å": 2.34}], "the_hardest_collision": {"about": "The step with the greatest force on the projectile, before anything had left. Its potential energy counts from the slab at rest and the projectile far away, and is a single point in each method on r²SCAN's structures. ", "fs": 75.1, "depth_Å": 0.93, "nearest_atom": "Si", "distance_Å": 1.89, "r²SCAN_force_eV_per_Å": 23.9, "the_projectile's_kinetic_energy_eV": 24.9, "potential_energy_eV": {"r²SCAN": 15.97, "r²SCAN+rVV10": 15.62, "PBEsol": 14.58, "RPBE": 16.62, "HSE06": 15.99}, "the_methods'_spread": "2.04 eV, which is 4% of the impact's energy"}, "starting_structure": {"about": "36 atoms at and beneath the first contact, relaxed in r²SCAN. All places are in Cartesian Å, with x and y from the aim, and z from the host's top. The line of flight crosses x = y = 0 at z = 3.93.", "cell": [[10.872, 10.872, 0.0], [-10.872, 10.872, 0.0], [0.0, 0.0, 27.6]], "r²SCAN_gap_on_these_k-points_eV": 1.22, "atoms": ["Cl -0.15 2.74 1.94", "Cl -2.87 0.03 1.94", "Cl 2.59 0.01 1.93", "Cl -0.13 -2.71 1.93", "Si -0.64 3.23 0.00", "Si -3.36 0.52 0.00", "Si 4.79 -2.20 0.00", "Si 2.08 -4.92 0.00", "Si 3.08 -0.49 0.00", "Si 0.37 -3.21 0.00", "Si -2.35 4.94 0.00", "Si -5.07 2.23 0.00", "Si -1.56 1.44 -1.21", "Si 1.16 4.16 -1.21", "Si -4.28 -1.28 -1.21", "Si 3.87 -4.00 -1.21", "Si 1.29 -1.41 -1.21", "Si 4.01 1.30 -1.21", "Si -1.43 -4.13 -1.21", "Si -4.15 4.02 -1.21", "Si -0.14 0.01 -2.45", "Si 2.58 2.73 -2.45", "Si -2.86 -2.70 -2.45", "Si 2.58 -2.71 -2.69", "Si -2.85 2.73 -2.69", "Si 5.30 0.01 -2.69", "Si 1.22 1.37 -3.84", "Si -1.49 -1.35 -3.84", "Si 3.94 -1.35 -4.02", "Si 1.23 -4.07 -4.02", "Si -1.49 4.08 -4.02", "Si -4.21 1.37 -4.02", "Si 2.56 0.04 -5.29", "Si -0.16 -2.68 -5.29", "Si -0.10 2.70 -5.29", "Si -2.82 -0.02 -5.29"]}, "run_times": ["r²SCAN relaxation in VASP (192 atoms): 1,309 s on 32 vCPUs (AMD EPYC).", "single points of a free atom or molecule in VASP, in several spin states (r²SCAN), 2 runs (1 atoms): 36 to 139 s each on 16 vCPUs (AMD EPYC, Intel Xeon).", "a leg of a r²SCAN trajectory in VASP, 8 runs (193 atoms): 6,860 to 7,866 s each on 32 vCPUs (AMD EPYC, Intel Xeon).", "single points in VASP (r²SCAN, r²SCAN+rVV10, PBEsol, RPBE), 2 runs (192 to 193 atoms): 596 to 635 s each on 32 vCPUs (AMD EPYC, Intel Xeon).", "single points of a free atom or molecule in VASP, in several spin states (r²SCAN, r²SCAN+rVV10, PBEsol, RPBE) (1 atoms): 111 s on 16 vCPUs (AMD EPYC).", "r²SCAN single point in VASP, with Bader's charges by critic2 (192 atoms): 836 s on 32 vCPUs (Intel Xeon).", "single points in VASP (r²SCAN, HSE06), 2 runs (192 to 193 atoms): 1,862 to 2,135 s each on 32 vCPUs (AMD EPYC).", "single points of a free atom or molecule in VASP, in several spin states (r²SCAN, HSE06) (1 atoms): 59 s on 16 vCPUs (Intel Xeon)."]}